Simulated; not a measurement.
{"formula": "YAs3O9", "space_group": "Cc", "property": "infrared spectrum", "method": {"name": "r²SCAN, from the harmonic vibrations at Γ and the Born charges", "program": "dft", "known_error": "In our tests of r²SCAN on 200 measured infrared and Raman lines of 41 crystals, half of the frequencies were within 1.6% and nine in ten within 7%, soft ones worst, but no intensity was compared with a measurement."}, "notes": ["By symmetry, the optical modes are 37A′ + 38A″, seen in both Raman and infrared spectra.", "Only a few kinds of bond are examined in naming a mode's motion, so it may also stretch others.", "The lines are at their harmonic, transverse frequencies. Stability away from Γ wasn't calculated. Intensities are areas, averaged over directions and for a mole of the formula as it's written. A relative one has the largest as 100. Brackets give the direction of the field that is absorbed. Only the main shares of the kinetic energy are given.", "The remaining notes are on the crystal's structure and ground state.", "The gap in r²SCAN is typically 20 to 30% too narrow, by our tests."], "caution": "Some of these results are doubtful; see the notes after them.", "values": {"infrared_active_lines": 75, "strongest_line_cm-1": 849, "its_intensity_km_per_mol": 1005, "total_intensity_km_per_mol": 8454, "highest_polar_longitudinal_frequency_cm-1": 1022, "lines": [{"frequency_cm-1": 54, "symmetry": "A″ (∥ b)", "relative_intensity": 0, "raman_active": true, "kinetic_energy": "O 61%, As 29%"}, {"frequency_cm-1": 64, "symmetry": "A″ (∥ b)", "relative_intensity": 0, "raman_active": true, "kinetic_energy": "As 50%, O 42%"}, {"frequency_cm-1": 69, "symmetry": "A′ (⊥ b)", "relative_intensity": 0, "raman_active": true, "kinetic_energy": "As 47%, O 47%"}, {"frequency_cm-1": 71, "symmetry": "A″ (∥ b)", "relative_intensity": 0, "raman_active": true, "kinetic_energy": "As 45%, O 39%, Y 16%"}, {"frequency_cm-1": 83, "symmetry": "A′ (⊥ b)", "relative_intensity": 0, "raman_active": true, "kinetic_energy": "O 48%, As 43%"}, {"frequency_cm-1": 93, "symmetry": "A″ (∥ b)", "relative_intensity": 0, "raman_active": true, "kinetic_energy": "O 58%, As 35%"}, {"frequency_cm-1": 94, "symmetry": "A′ (⊥ b)", "relative_intensity": 0, "raman_active": true, "kinetic_energy": "O 65%, As 21%"}, {"frequency_cm-1": 105, "symmetry": "A′ (⊥ b)", "relative_intensity": 0, "raman_active": true, "kinetic_energy": "O 70%, As 21%"}, {"frequency_cm-1": 108, "symmetry": "A″ (∥ b)", "relative_intensity": 0, "raman_active": true, "kinetic_energy": "O 41%, Y 31%, As 28%"}, {"frequency_cm-1": 119, "symmetry": "A′ (⊥ b)", "relative_intensity": 0, "raman_active": true, "kinetic_energy": "O 67%, As 17%, Y 16%"}, {"frequency_cm-1": 123, "symmetry": "A″ (∥ b)", "relative_intensity": 0, "raman_active": true, "kinetic_energy": "O 79%, As 20%"}, {"frequency_cm-1": 132, "symmetry": "A′ (⊥ b)", "relative_intensity": 0, "raman_active": true, "kinetic_energy": "O 57%, As 22%, Y 21%"}, {"frequency_cm-1": 148, "symmetry": "A″ (∥ b)", "relative_intensity": 0, "raman_active": true, "kinetic_energy": "O 52%, Y 32%, As 17%"}, {"frequency_cm-1": 153, "symmetry": "A′ (⊥ b)", "relative_intensity": 2, "raman_active": true, "kinetic_energy": "O 59%, Y 34%"}, {"frequency_cm-1": 158, "symmetry": "A″ (∥ b)", "relative_intensity": 0, "raman_active": true, "kinetic_energy": "O 64%, As 32%"}, {"frequency_cm-1": 164, "symmetry": "A″ (∥ b)", "relative_intensity": 0, "raman_active": true, "kinetic_energy": "O 62%, Y 19%, As 18%"}, {"frequency_cm-1": 167, "symmetry": "A′ (⊥ b)", "relative_intensity": 0, "raman_active": true, "kinetic_energy": "O 68%, As 26%"}, {"frequency_cm-1": 178, "symmetry": "A″ (∥ b)", "relative_intensity": 3, "raman_active": true, "kinetic_energy": "O 52%, As 27%, Y 20%"}, {"frequency_cm-1": 187, "symmetry": "A′ (⊥ b)", "relative_intensity": 0, "raman_active": true, "kinetic_energy": "As 53%, O 45%"}, {"frequency_cm-1": 192, "symmetry": "A″ (∥ b)", "relative_intensity": 0, "raman_active": true, "kinetic_energy": "O 73%"}, {"frequency_cm-1": 193, "symmetry": "A′ (⊥ b)", "relative_intensity": 3, "raman_active": true, "kinetic_energy": "O 76%, As 16%"}, {"frequency_cm-1": 199, "symmetry": "A′ (⊥ b)", "relative_intensity": 17, "raman_active": true, "kinetic_energy": "O 40%, Y 39%, As 21%"}, {"frequency_cm-1": 202, "symmetry": "A″ (∥ b)", "relative_intensity": 0, "raman_active": true, "kinetic_energy": "O 65%, As 34%"}, {"frequency_cm-1": 213, "symmetry": "A′ (⊥ b)", "relative_intensity": 25, "raman_active": true, "kinetic_energy": "O 39%, Y 38%, As 23%"}, {"frequency_cm-1": 222, "symmetry": "A″ (∥ b)", "relative_intensity": 5, "raman_active": true, "kinetic_energy": "O 51%, Y 33%, As 16%"}, {"frequency_cm-1": 223, "symmetry": "A″ (∥ b)", "relative_intensity": 22, "raman_active": true, "kinetic_energy": "O 55%, Y 31%"}, {"frequency_cm-1": 225, "symmetry": "A′ (⊥ b)", "relative_intensity": 0, "raman_active": true, "kinetic_energy": "O 72%, As 24%"}, {"frequency_cm-1": 247, "symmetry": "A′ (⊥ b)", "relative_intensity": 2, "raman_active": true, "kinetic_energy": "O 74%, As 24%"}, {"frequency_cm-1": 252, "symmetry": "A″ (∥ b)", "relative_intensity": 4, "raman_active": true, "kinetic_energy": "O 82%, As 17%"}, {"frequency_cm-1": 262, "symmetry": "A′ (⊥ b)", "relative_intensity": 9, "raman_active": true, "kinetic_energy": "O 70%, As 26%"}, {"frequency_cm-1": 263, "symmetry": "A″ (∥ b)", "relative_intensity": 0, "raman_active": true, "kinetic_energy": "O 61%, As 29%"}, {"frequency_cm-1": 273, "symmetry": "A″ (∥ b)", "relative_intensity": 0, "raman_active": true, "kinetic_energy": "O 80%"}, {"frequency_cm-1": 277, "symmetry": "A″ (∥ b)", "relative_intensity": 31, "raman_active": true, "kinetic_energy": "O 77%, As 22%"}, {"frequency_cm-1": 281, "symmetry": "A′ (⊥ b)", "relative_intensity": 14, "raman_active": true, "kinetic_energy": "O 84%"}, {"frequency_cm-1": 289, "symmetry": "A′ (⊥ b)", "relative_intensity": 16, "raman_active": true, "kinetic_energy": "O 82%"}, {"frequency_cm-1": 307, "symmetry": "A′ (⊥ b)", "relative_intensity": 7, "raman_active": true, "kinetic_energy": "O 85%"}, {"frequency_cm-1": 308, "symmetry": "A″ (∥ b)", "relative_intensity": 0, "raman_active": true, "kinetic_energy": "O 80%, As 19%"}, {"frequency_cm-1": 311, "symmetry": "A′ (⊥ b)", "relative_intensity": 7, "raman_active": true, "kinetic_energy": "O 70%, As 29%"}, {"frequency_cm-1": 327, "symmetry": "A′ (⊥ b)", "relative_intensity": 21, "raman_active": true, "kinetic_energy": "O 88%"}, {"frequency_cm-1": 334, "symmetry": "A″ (∥ b)", "relative_intensity": 2, "raman_active": true, "kinetic_energy": "O 80%"}, {"frequency_cm-1": 336, "symmetry": "A″ (∥ b)", "relative_intensity": 1, "raman_active": true, "kinetic_energy": "O 64%, As 34%"}, {"frequency_cm-1": 349, "symmetry": "A″ (∥ b)", "relative_intensity": 0, "raman_active": true, "kinetic_energy": "O 76%, As 22%"}, {"frequency_cm-1": 356, "symmetry": "A′ (⊥ b)", "relative_intensity": 4, "raman_active": true, "kinetic_energy": "O 68%, As 27%"}, {"frequency_cm-1": 360, "symmetry": "A″ (∥ b)", "relative_intensity": 2, "raman_active": true, "kinetic_energy": "O 68%, As 25%"}, {"frequency_cm-1": 363, "symmetry": "A′ (⊥ b)", "relative_intensity": 4, "raman_active": true, "kinetic_energy": "O 69%, As 24%"}, {"frequency_cm-1": 366, "symmetry": "A′ (⊥ b)", "relative_intensity": 9, "raman_active": true, "kinetic_energy": "O 72%, As 21%"}, {"frequency_cm-1": 375, "symmetry": "A″ (∥ b)", "relative_intensity": 8, "raman_active": true, "kinetic_energy": "O 73%, As 20%"}, {"frequency_cm-1": 385, "symmetry": "A′ (⊥ b)", "relative_intensity": 9, "raman_active": true, "kinetic_energy": "O 63%, As 32%"}, {"frequency_cm-1": 396, "symmetry": "A″ (∥ b)", "relative_intensity": 0, "raman_active": true, "kinetic_energy": "O 71%, As 26%"}, {"frequency_cm-1": 411, "symmetry": "A′ (⊥ b)", "relative_intensity": 7, "raman_active": true, "kinetic_energy": "O 69%, As 28%"}, {"frequency_cm-1": 421, "symmetry": "A″ (∥ b)", "relative_intensity": 1, "raman_active": true, "kinetic_energy": "O 71%, As 23%"}, {"frequency_cm-1": 505, "symmetry": "A′ (⊥ b)", "relative_intensity": 0, "raman_active": true, "kinetic_energy": "O 70%, As 30%"}, {"frequency_cm-1": 515, "symmetry": "A″ (∥ b)", "relative_intensity": 16, "raman_active": true, "kinetic_energy": "O 66%, As 33%"}, {"frequency_cm-1": 519, "symmetry": "A′ (⊥ b)", "relative_intensity": 14, "raman_active": true, "kinetic_energy": "O 67%, As 32%"}, {"frequency_cm-1": 525, "symmetry": "A″ (∥ b)", "relative_intensity": 0, "raman_active": true, "kinetic_energy": "O 69%, As 30%"}, {"frequency_cm-1": 552, "symmetry": "A′ (⊥ b)", "relative_intensity": 6, "raman_active": true, "kinetic_energy": "O 67%, As 32%"}, {"frequency_cm-1": 555, "symmetry": "A″ (∥ b)", "relative_intensity": 0, "raman_active": true, "kinetic_energy": "O 68%, As 32%"}, {"frequency_cm-1": 768, "symmetry": "A′ (⊥ b)", "relative_intensity": 74, "raman_active": true, "kinetic_energy": "O 93%", "motion": "stretches As–O"}, {"frequency_cm-1": 795, "symmetry": "A″ (∥ b)", "relative_intensity": 8, "raman_active": true, "kinetic_energy": "O 90%", "motion": "stretches As–O"}, {"frequency_cm-1": 806, "symmetry": "A″ (∥ b)", "relative_intensity": 97, "raman_active": true, "kinetic_energy": "O 89%", "motion": "stretches As–O"}, {"frequency_cm-1": 828, "symmetry": "A′ (⊥ b)", "relative_intensity": 16, "raman_active": true, "kinetic_energy": "O 88%", "motion": "stretches As–O"}, {"frequency_cm-1": 849, "symmetry": "A′ (⊥ b)", "relative_intensity": 100, "raman_active": true, "kinetic_energy": "O 87%", "motion": "stretches As–O"}, {"frequency_cm-1": 861, "symmetry": "A″ (∥ b)", "relative_intensity": 30, "raman_active": true, "kinetic_energy": "O 85%", "motion": "stretches As–O"}, {"frequency_cm-1": 923, "symmetry": "A′ (⊥ b)", "relative_intensity": 28, "raman_active": true, "kinetic_energy": "O 90%", "motion": "stretches As–O"}, {"frequency_cm-1": 923, "symmetry": "A″ (∥ b)", "relative_intensity": 1, "raman_active": true, "kinetic_energy": "O 94%", "motion": "stretches As–O"}, {"frequency_cm-1": 931, "symmetry": "A′ (⊥ b)", "relative_intensity": 16, "raman_active": true, "kinetic_energy": "O 92%", "motion": "stretches As–O"}, {"frequency_cm-1": 934, "symmetry": "A″ (∥ b)", "relative_intensity": 11, "raman_active": true, "kinetic_energy": "O 88%", "motion": "stretches As–O"}, {"frequency_cm-1": 938, "symmetry": "A′ (⊥ b)", "relative_intensity": 92, "raman_active": true, "kinetic_energy": "O 83%, As 17%", "motion": "stretches As–O"}, {"frequency_cm-1": 940, "symmetry": "A′ (⊥ b)", "relative_intensity": 26, "raman_active": true, "kinetic_energy": "O 81%, As 19%", "motion": "stretches As–O"}, {"frequency_cm-1": 945, "symmetry": "A″ (∥ b)", "relative_intensity": 32, "raman_active": true, "kinetic_energy": "O 81%, As 19%", "motion": "stretches As–O"}, {"frequency_cm-1": 951, "symmetry": "A″ (∥ b)", "relative_intensity": 2, "raman_active": true, "kinetic_energy": "O 91%", "motion": "stretches As–O"}, {"frequency_cm-1": 957, "symmetry": "A′ (⊥ b)", "relative_intensity": 23, "raman_active": true, "kinetic_energy": "O 83%, As 17%", "motion": "stretches As–O"}, {"frequency_cm-1": 958, "symmetry": "A″ (∥ b)", "relative_intensity": 0, "raman_active": true, "kinetic_energy": "O 86%", "motion": "stretches As–O"}, {"frequency_cm-1": 975, "symmetry": "A′ (⊥ b)", "relative_intensity": 2, "raman_active": true, "kinetic_energy": "O 90%", "motion": "stretches As–O"}, {"frequency_cm-1": 1019, "symmetry": "A″ (∥ b)", "relative_intensity": 2, "raman_active": true, "kinetic_energy": "O 80%, As 20%", "motion": "stretches As–O"}]}, "structure": {"cell": {"a": 14.724, "b": 6.96, "c": 10.48, "beta": 128.08}, "sites": [["Y", "4a", 0, 0.2298, 0], ["As", "4a", 0.1464, 0.4187, 0.8317], ["As", "4a", 0.2606, 0.0714, 0.7826], ["As", "4a", 0.3542, 0.3905, 0.6691], ["O", "4a", 0.0558, 0.3177, 0.8525], ["O", "4a", 0.0982, 0.4853, 0.1577], ["O", "4a", 0.1304, 0.0138, 0.6216], ["O", "4a", 0.2212, 0.4001, 0.4761], ["O", "4a", 0.2581, 0.2569, 0.8939], ["O", "4a", 0.3413, 0.1626, 0.7252], ["O", "4a", 0.3435, 0.0946, 0.4151], ["O", "4a", 0.3607, 0.4456, 0.287], ["O", "4a", 0.463, 0.3802, 0.6642]], "relaxed_in": "r²SCAN", "starting_structure": "a guess, made by putting other elements into another crystal's structure, and relaxing or resizing it with learned potentials"}, "ground_state": {"method": "r²SCAN", "program": "dft", "energy_above_hull_meV_per_atom": 46, "magnetic_order": "none"}, "notes_on_the_results": {"notes": ["The second strongest line, at 806 cm⁻¹, is 97% as strong as the strongest, so a small error could make them change places.", "The Born charges, as means over directions and each element's atoms, are 4.26 for Y, 3.67 for As and −1.70 for O. A line's dipole needn't follow from the mean Born charges, since their principal values run from −3.39 to −0.89 for O."]}, "run_times": {"this_property": ["r²SCAN DFPT Γ-point phonons, permittivity and Born charges with their ground state (26 atoms, 24 k-points, further k-points of its own for the field's response): 2.3 min on 16 vCPUs (Intel Xeon)."]}}